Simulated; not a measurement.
{"series": "Pairs of a vacancy of C with a defect on a site of C in 3C-SiC, at the charge +1", "what_changes": "the partner", "about": "These values are gathered from the members' own records, and the series may have further members that aren't given here. A pair of members is compared in the methods that have both. The methods disagree on it if two put it in opposite orders, each by more than any stated margin, and it's otherwise too close to tell if one is within that margin. Signs are counted likewise. A percentage is null where the mean size is within the margin. Agreement between methods doesn't show that they're right.", "quantities": [{"quantity": "the relaxation volume with the Fermi level tied to the conduction band's edge, in Å³", "methods_and_checks": ["Plane-wave PAW DFT, from supercells' stresses, with each method on its own lattice. Against measurements, and as a share of their mean size, HSE06 missed the volumes of 12 dopants in Si, Ge, GaAs and diamond by 20% on average, the pressure shifts of 16 levels in Si, Ge, GaAs and InP by 19%, and the traceless dipoles of 6 defects in Si and diamond by 26%, with every clear sign right. Most of those levels' shifts are largely the band's own. No other host was checked, and so no oxide or nitride."], "members": [{"member": "B on a site of C", "HSE06": 3.6, "DD-r²SCAN": 3.9, "r²SCAN": 3.9}, {"member": "N on a site of C", "HSE06": -5.6, "DD-r²SCAN": -5.3, "r²SCAN": -5.1}, {"member": "O on a site of C", "HSE06": -2.9, "DD-r²SCAN": -2.7, "r²SCAN": -2.6}, {"member": "a vacancy of C", "HSE06": -3.6, "DD-r²SCAN": -3.1, "r²SCAN": -3.1}], "agreement": {"margin": 0.7, "all methods": {"on_each_member's_sign": {"agree": 4, "disagree": 0}, "on_each_pair's_order": {"agree": 5, "disagree": 0, "too_close_to_tell": 1}}, "DD-r²SCAN against HSE06": {"on_each_member's_sign": {"agree": 4, "disagree": 0}, "on_each_pair's_order": {"agree": 5, "disagree": 0, "too_close_to_tell": 1}, "mean_difference": 0.325, "mean_absolute_difference_as_percent_of_the_mean_size": 8.3, "mean_absolute_difference_in_changes_between_members_as_percent_of_their_mean_size": 3.2}, "r²SCAN against HSE06": {"on_each_member's_sign": {"agree": 4, "disagree": 0}, "on_each_pair's_order": {"agree": 5, "disagree": 0, "too_close_to_tell": 1}, "mean_difference": 0.4, "mean_absolute_difference_as_percent_of_the_mean_size": 10.2, "mean_absolute_difference_in_changes_between_members_as_percent_of_their_mean_size": 2.8}}}]}